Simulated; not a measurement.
{"formula": "LaSbF8", "space_group": "P2_1/m", "property": "phonon spectrum", "method": {"name": "harmonic phonons by finite displacements in r²SCAN", "program": "The DFT code for the forces and phonopy 4.13 for the interpolation, with our own scripts for the force constants and sums", "known_error": "In our tests of r²SCAN on insulators without moments, the highest optical frequency at Γ, without any longitudinal shift, was typically 1.3% from the measured one (91 crystals) and the entropy at 298 K 1.2% (62), with nine in ten within about 6 and 4%, but one soft polar mode was 30% too low."}, "notes": ["The force constants are from frozen waves at 8 distinct wavevectors, on a superlattice that is at least 12 Å across.", "The LO–TO splitting is from Born charges and ε∞ found by perturbation theory with r²SCAN.", "The optical frequencies at Γ are without the shift of the longitudinal modes.", "The sums over the modes are given whether or not the crystal survives to each temperature, and leave out anharmonicity and thermal expansion.", "An instability between the calculated wavevectors could be missed, as could a weak one to a uniform strain.", "The Debye temperature is that of a Debye spectrum with the same mean frequency, and can lie far from the usual one, which rests on the sound waves.", "The dispersion's lines are in the reciprocal axes of the conventional cell, and run from Γ up to the wave that doubles the primitive cell. A point with * is interpolated, which is least sure for the lowest branches, and can make a real mode imaginary. At ζ = 0 the longitudinal modes have their shift for that direction.", "Wavevectors q are in the reciprocal axes of the conventional cell.", "The values leave out spin–orbit coupling.", "The remaining notes are on the crystal's structure and ground state.", "The gap of a halide in r²SCAN is typically 25 to 35% too narrow, by our tests."], "caution": "Some of these results are doubtful; see the notes after them.", "structure": {"cell": {"a": 6.434, "b": 6.782, "c": 7.307, "beta": 105.86}, "sites": [["La", "2e", 0.0855, 0.25, 0.415], ["Sb", "2e", 0.6945, 0.25, 0.8082], ["F", "2e", 0.4591, 0.25, 0.9086], ["F", "2e", 0.5089, 0.25, 0.5567], ["F", "2e", 0.8826, 0.25, 0.0611], ["F", "2e", 0.9497, 0.25, 0.7239], ["F", "4f", 0.1967, 0.5255, 0.6045], ["F", "4f", 0.2839, 0.0296, 0.2035]], "relaxed_in": "r²SCAN", "starting_structure": "a guess, made by putting other elements into another crystal's structure, and relaxing or resizing it with learned potentials"}, "values": {"has_imaginary_modes": null, "highest_frequency_cm-1": 715, "optical_frequencies_at_gamma_cm-1": [52, 57, 58, 75, 75, 81, 88, 90, 92, 109, 111, 118, 134, 144, 144, 146, 158, 166, 167, 183, 188, 195, 206, 218, 220, 247, 254, 254, 255, 256, 272, 280, 280, 283, 289, 289, 294, 295, 306, 307, 312, 332, 373, 382, 407, 534, 556, 557, 576, 611, 614, 614, 620, 630, 636, 690, 693], "highest_longitudinal_frequency_at_gamma_cm-1": 715, "frequencies_at_zone_boundary_cm-1": {"q = (1/2, 0, 1/2)": [7, 28, 50, 53, 58, 59, 73, 79, 84, 90, 90, 95, 105, 107, 117, 128, 138, 142, 151, 160, 165, 174, 177, 185, 191, 206, 217, 218, 244, 252, 260, 262, 263, 265, 281, 282, 291, 294, 296, 298, 299, 302, 311, 320, 352, 368, 383, 420, 533, 549, 576, 582, 612, 613, 614, 623, 632, 634, 697, 706], "q = (0, 0, 1/2)": [17, 32, 33, 58, 61, 72, 72, 81, 87, 90, 98, 99, 109, 110, 118, 125, 136, 139, 152, 156, 165, 175, 183, 186, 187, 210, 221, 228, 248, 254, 258, 262, 266, 270, 280, 282, 287, 288, 288, 293, 302, 303, 310, 310, 345, 372, 381, 415, 544, 547, 563, 566, 612, 613, 630, 630, 639, 652, 694, 697], "q = (1/2, 0, 0)": [31, 36, 39, 53, 62, 67, 76, 80, 81, 84, 98, 101, 102, 102, 114, 132, 140, 143, 149, 158, 163, 174, 179, 185, 197, 199, 214, 222, 245, 252, 258, 263, 263, 270, 280, 282, 283, 287, 300, 301, 305, 305, 309, 315, 360, 367, 382, 412, 542, 551, 552, 554, 612, 612, 625, 630, 641, 641, 700, 707], "q = (0, 1/2, 0)": [38, 38, 51, 51, 65, 65, 76, 76, 82, 82, 94, 94, 96, 96, 121, 121, 149, 149, 156, 156, 171, 171, 181, 181, 203, 203, 217, 217, 250, 250, 257, 257, 270, 270, 285, 285, 289, 289, 297, 297, 308, 308, 313, 313, 378, 378, 398, 398, 543, 543, 556, 556, 617, 617, 632, 632, 647, 647, 691, 691], "q = (1/2, 1/2, 1/2)": [40, 40, 47, 47, 62, 62, 78, 78, 88, 88, 93, 93, 98, 98, 126, 126, 149, 149, 156, 156, 174, 174, 181, 181, 195, 195, 215, 215, 252, 252, 256, 256, 266, 266, 279, 279, 291, 291, 298, 298, 303, 303, 324, 324, 373, 373, 386, 386, 536, 536, 564, 564, 618, 618, 632, 632, 636, 636, 699, 699], "q = (1/2, 1/2, 0)": [44, 44, 60, 60, 61, 61, 76, 76, 85, 85, 93, 93, 103, 103, 123, 123, 143, 143, 161, 161, 168, 168, 181, 181, 198, 198, 215, 215, 253, 253, 257, 257, 265, 265, 281, 281, 290, 290, 294, 294, 306, 306, 326, 326, 372, 372, 389, 389, 536, 536, 552, 552, 611, 611, 631, 631, 650, 650, 701, 701], "q = (0, 1/2, 1/2)": [46, 46, 60, 60, 66, 66, 70, 70, 90, 90, 96, 96, 105, 105, 121, 121, 141, 141, 157, 157, 176, 176, 181, 181, 198, 198, 216, 216, 253, 253, 259, 259, 270, 270, 278, 278, 291, 291, 298, 298, 305, 305, 318, 318, 373, 373, 387, 387, 535, 535, 564, 564, 610, 610, 631, 631, 655, 655, 693, 693]}, "dispersion_cm-1": {"(ζ, 0, 0)": {"ζ = 0": [0, 0, 0, 52, 57, 58, 75, 78, 81, 88, 89, 92, 109, 111, 121, 134, 144, 145, 146, 158, 166, 170, 183, 188, 195, 206, 218, 220, 247, 254, 254, 255, 272, 273, 280, 283, 289, 289, 294, 295, 306, 307, 309, 312, 357, 373, 381, 410, 534, 557, 557, 576, 611, 614, 620, 625, 636, 644, 693, 709], "ζ = 1/4*": [22, 23, 42, 45, 54, 68, 74, 75, 87, 88, 93, 94, 106, 106, 117, 132, 143, 144, 151, 154, 165, 173, 182, 186, 196, 202, 215, 221, 246, 253, 256, 259, 266, 272, 282, 285, 285, 289, 294, 298, 305, 306, 308, 314, 359, 370, 382, 411, 537, 554, 555, 564, 611, 614, 625, 627, 636, 644, 696, 708], "ζ = 1/2": [31, 36, 39, 53, 62, 67, 76, 80, 81, 84, 98, 101, 102, 102, 114, 132, 140, 143, 149, 158, 163, 174, 179, 185, 197, 199, 214, 222, 245, 252, 258, 263, 263, 270, 280, 282, 283, 287, 300, 301, 305, 305, 309, 315, 360, 367, 382, 412, 542, 551, 552, 554, 612, 612, 625, 630, 641, 641, 700, 707]}, "(0, ζ, 0)": {"ζ = 0": [0, 0, 0, 52, 58, 64, 75, 75, 81, 88, 89, 100, 109, 111, 118, 134, 144, 144, 146, 158, 166, 167, 183, 191, 195, 206, 218, 220, 252, 254, 255, 256, 261, 272, 280, 282, 289, 289, 294, 295, 306, 307, 312, 332, 373, 381, 386, 407, 534, 556, 557, 576, 614, 614, 620, 630, 636, 656, 690, 693], "ζ = 1/4*": [20, 23, 41, 51, 59, 72, 73, 81, 83, 84, 86, 90, 106, 110, 112, 134, 143, 147, 151, 160, 161, 174, 182, 187, 199, 205, 217, 219, 252, 252, 254, 258, 264, 271, 282, 284, 289, 289, 296, 298, 302, 305, 312, 326, 375, 381, 390, 405, 536, 556, 557, 561, 615, 619, 628, 632, 634, 654, 690, 692], "ζ = 1/2": [38, 38, 51, 51, 65, 65, 76, 76, 82, 82, 94, 94, 96, 96, 121, 121, 149, 149, 156, 156, 171, 171, 181, 181, 203, 203, 217, 217, 250, 250, 257, 257, 270, 270, 285, 285, 289, 289, 297, 297, 308, 308, 313, 313, 378, 378, 398, 398, 543, 543, 556, 556, 617, 617, 632, 632, 647, 647, 691, 691]}, "(0, 0, ζ)": {"ζ = 0": [0, 0, 0, 52, 57, 58, 75, 77, 81, 88, 89, 92, 109, 111, 118, 134, 144, 146, 148, 158, 166, 178, 183, 188, 195, 213, 218, 230, 247, 254, 254, 255, 267, 272, 280, 283, 286, 289, 289, 294, 303, 306, 307, 312, 342, 373, 381, 417, 534, 557, 560, 576, 611, 614, 620, 630, 636, 657, 693, 698], "ζ = 1/4*": [17, 20, 35, 42, 62, 65, 72, 80, 84, 89, 93, 96, 107, 113, 120, 130, 139, 144, 150, 158, 166, 176, 183, 187, 191, 211, 220, 229, 248, 254, 256, 258, 268, 269, 281, 285, 285, 287, 288, 293, 303, 303, 309, 311, 344, 372, 381, 416, 537, 556, 562, 569, 611, 614, 626, 630, 636, 655, 693, 697], "ζ = 1/2": [17, 32, 33, 58, 61, 72, 72, 81, 87, 90, 98, 99, 109, 110, 118, 125, 136, 139, 152, 156, 165, 175, 183, 186, 187, 210, 221, 228, 248, 254, 258, 262, 266, 270, 280, 282, 287, 288, 288, 293, 302, 303, 310, 310, 345, 372, 381, 415, 544, 547, 563, 566, 612, 613, 630, 630, 639, 652, 694, 697]}}, "density_of_states": {"bin_width_cm-1": 40, "percent_of_modes": [3, 10, 12, 8, 9, 5, 11, 14, 2, 4, 1, 0, 0, 5, 2, 8, 2, 3]}, "mean_frequency_cm-1": 280, "mean_frequency_by_element_cm-1": {"La": 137, "Sb": 247, "F": 302}, "debye_temperature_of_the_mean_frequency_K": 538, "widest_gap_cm-1": 111, "branch_groups": [{"branches": 28, "range_cm-1": [0, 237], "kinetic_energy_percent": {"F": 70, "La": 19, "Sb": 12}}, {"branches": 20, "range_cm-1": [244, 422], "kinetic_energy_percent": {"F": 89}}, {"branches": 4, "range_cm-1": [533, 582], "kinetic_energy_percent": {"F": 99}}, {"branches": 6, "range_cm-1": [609, 669], "kinetic_energy_percent": {"F": 85, "Sb": 15}}, {"branches": 2, "range_cm-1": [690, 715], "kinetic_energy_percent": {"F": 81, "Sb": 19}}], "zero_point_energy_meV_per_atom": 52.1, "vibrational_free_energy_meV_per_atom": {"50 K": 52, "100 K": 48, "200 K": 34, "298 K": 10, "600 K": -100, "1000 K": -303}, "vibrational_entropy_J_per_K_mol_atoms": {"50 K": 3.3, "100 K": 8.9, "200 K": 18.9, "298 K": 26.7, "600 K": 42.3, "1000 K": 54.7}, "isochoric_heat_capacity_J_per_K_mol_atoms": {"50 K": 5.4, "100 K": 11.1, "200 K": 17.7, "298 K": 20.7, "600 K": 23.7, "1000 K": 24.5}, "isochoric_specific_heat_at_298_K_J_per_g_K": 0.503, "mean_on_site_force_constant_N_per_m": {"La": 221, "Sb": 810, "F": 142}, "rms_displacement_along_one_axis_at_298_K_Å": null, "rms_displacement_along_one_axis_at_0_K_Å": null, "rms_displacement_by_axis_at_298_K_Å": null}, "ground_state": {"method": "r²SCAN", "program": "dft", "energy_above_hull_meV_per_atom": 0, "magnetic_order": "none"}, "notes_on_the_results": {"notes": ["The mode of 7 cm⁻¹ at q = (1/2, 0, 1/2) is within the calculation's noise of zero, and so might be imaginary.", "The zone's boundary is listed only where a wave doubles the cell. The softest mode there has 77% of its kinetic energy on F and 22% on Sb. F moves furthest.", "A mode at Γ or on the zone's boundary is too soft, beside the calculation's noise, to be sure of its frequency or that it's real, so the displacements are unsettled and may be far off, and the sums at 50 to 200 K are less sure than the rest."]}, "run_times": {"this_property": ["r²SCAN single point, 37 runs (20 atoms, 48 k-points): 25 to 39 s each on 4 vCPUs (AMD EPYC), summing to 19 min.", "r²SCAN single point, 114 runs (40 atoms, 24 k-points): 17 to 25 s each on 16 vCPUs (AMD EPYC), summing to 39 min.", "r²SCAN DFPT permittivity and Born charges with their ground state (20 atoms, 36 k-points, further k-points of its own for the field's response): 16 s on 16 vCPUs (AMD EPYC).", "phonopy, phonon spectrum and thermal properties from given force constants (20 atoms): 12 s on 4 vCPUs (Intel Xeon).", "phonopy, phonon density of states from given force constants (20 atoms): 4 s on 4 vCPUs (Intel Xeon).", "phonopy, phonon dispersion from given force constants (20 atoms): 2 s on 4 vCPUs (Intel Xeon).", "Together these used 12 vCPU-hours."]}}